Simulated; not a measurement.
{"material": "C2/m As₂Te₃(201) on C2/m Lu₂Si₂O₇(110)", "family": "junctions of semiconductors and insulators", "design": {"substrate": "Lu2Si2O7", "film": "As2Te3", "fit": 1}, "method": "One abrupt interface between two stoichiometric slabs in vacuum, at 0 K, with the film strained to the substrate. Indices are on the axes of each space group's standard setting. Each crystal was relaxed beforehand in r²SCAN+rVV10 in VASP. The learned potential PET-MAD ranked its faces and endings, and with D3 chose the arrangement, and but for magnetic metals and some other magnets set the film's thinning and inner displacements and each slab's far face, which DFT holds as they are. r²SCAN+rVV10 in our DFT code (PAW, 480 eV, dipole correction) relaxed up to 6 Å on each side of the interface, and the same atoms of each slab alone, for up to three pairs of endings. The values are those of the pair with the highest work of separation less the cost of its two cuts, which is the potential's. Band edges are those of the unstrained bulk crystals in HSE06, plus any spin–orbit shift from r²SCAN in VASP, lined up by the atoms' potentials in each slab's middle, and followed to the interface along any field there.", "check_against_measurements": {"summary": "The valence offsets were compared with published measurements on 103 pairs, whatever face was measured, and the conduction offsets on 40, many of them derived from measured gaps. They were 0.91 and 0.93 eV off (root mean square). Half of the valence offsets were within 0.38 eV, but 19 missed by over 1 eV, and the worst by 3.9 eV. Sorted afterwards, those with a face that is said to be made neutral by a partly filled plane, or with a warning of a field, did no better than predicting no change, and those with a gap of over 6 eV were about 1.2 eV off. The work and the dipole are unchecked. About a fifth of the library was added after this comparison: most of its magnets, ordered alloys and semimetals, every crystal of over 24 atoms, and those with Pr, Nd or a noble gas.", "properties": {"valence offset": {"bar": "missed, with a mean error in a change of 0.92 eV, against a bar of 0.35 and 1.76 for predicting no change", "least_change_taken_as_resolved": "0.95 eV"}, "conduction offset": {"bar": "missed, with a mean error in a change of 0.70 eV, against a bar of 0.35 and 1.42 for predicting no change", "least_change_taken_as_resolved": "0.95 eV"}}}, "known_limit": "Where our DFT code holds a lanthanide's 4f shell in the core, it uses pslibrary's PAW files with an added f projector. That projector was set by agreement with VASP, so a repeat in VASP isn't wholly independent. Our DFT code often warns that a k-mesh, which is shifted off Γ, lacks the crystal's symmetry. For 107 bulk crystals with that warning, the HSE06 gaps were within 0.1 eV of VASP's. Its effect on the slabs is untested.", "warnings": ["Spin–orbit coupling may close or invert As₂Te₃'s gap, which these edges don't allow for, so they may be out by a few tenths of an eV.", "The 4f electrons of Lu are held in the core, as for a trivalent atom, by pslibrary's PAW files with an added f projector that was set by agreement with VASP.", "Nothing tests whether the two crystals would react, or whether this interface could be grown. Other faces, endings or oxygen contents can give very different values."], "substrate": {"formula": "Lu2Si2O7", "space_group": "C2/m", "lattice_lengths_A": [6.701, 8.735, 4.699], "face": "(110)", "cells_in_the_ending": 1, "outer_planes_before_relaxing": "O₂, Lu at 0.4 Å, Si at 0.9 Å, O at 1.6 Å", "hse06_gap_eV": 6.72, "r2scan_rvv10_gap_without_spin_orbit_coupling_eV": 5.47, "spin_orbit_coupling_included": true, "bare_ionisation_energy_eV": 8.27, "bare_electron_affinity_eV": 1.55}, "film": {"formula": "As2Te3", "space_group": "C2/m", "lattice_lengths_A": [14.653, 4.022, 10.022], "face": "(201)", "cells_in_the_ending": 1, "outer_planes_before_relaxing": "Te, Te at 0.6 Å, AsTe at 1.3 Å, As at 1.9 Å", "note": "The lattice lengths are the unstrained crystal's, and the bare levels the strained film's.", "hse06_gap_eV": 0.67, "r2scan_rvv10_gap_without_spin_orbit_coupling_eV": 0.57, "spin_orbit_coupling_included": true, "bare_ionisation_energy_eV": 4.87, "bare_electron_affinity_eV": 4.2}, "fit": "2 cells of As₂Te₃(201) on 4 of Lu₂Si₂O₇(110), with [010] along [1-1-2], in 102.6 Å² and 256 atoms; the film is strained by +3.8% and −4.6% in the plane and +1.3% along its normal", "values": {"valence_offset_eV": 3.07, "conduction_offset_eV": -2.99, "work_of_separation_J_per_m2": 0.33, "shortest_distance_across_A": 2.96, "interface_dipole_eV": -0.33, "alignment": "straddling (type I), with the lower conduction edge in As₂Te₃ and the higher valence edge in As₂Te₃"}, "standard_errors": {}, "definitions": {"valence_offset_eV": "The film's valence edge less the substrate's.", "conduction_offset_eV": "The film's conduction edge less the substrate's.", "work_of_separation_J_per_m2": "The energy to part the interface into two relaxed slabs, with the film still strained.", "shortest_distance_across_A": "The shortest distance between an atom of the substrate and one of the film.", "interface_dipole_eV": "How far joining raises the film's levels against the substrate's, from where a common vacuum level puts them."}, "search": ["the learned potential PET-MAD, with D3's dispersion, relaxed 32 placings, and has a work of separation of 0.34 J/m² for this one", "Lu₂Si₂O₇ ends, before relaxing and in one cell of its face, in O₂, Lu at 0.4 Å, Si at 0.9 Å, O at 1.6 Å", "As₂Te₃ ends, before relaxing and in one cell of its face, in Te, Te at 0.6 Å, AsTe at 1.3 Å, As at 1.9 Å"], "other_endings": [], "bonding": "shortest distance across 2.96 Å (Te–O, the film's atom first); contacts within 1.17 times their covalent radii and 0.7 Å of both atoms' shortest: Te–Lu 2.9 per nm² at 3.25–3.37 Å", "structure": {"cell_A": [[-5.404, 5.46, 0.0], [-7.99, -10.919, 0.0], [0.0, 0.0, 57.6]], "symbols": "O O Lu Si O O O Si Lu O O O O Lu Si O O O Si Lu O O O O Lu Si O O O Si Lu O O O O Lu Si O O O Si Lu O O O O Lu Si O O O Si Lu O O O O Lu Si O O O Si Lu O O O O Lu Si O O O Si Lu O O O O Lu Si O O O Si Lu O O O O Lu Si O O O Si Lu O O O O Lu Si O O O Si Lu O O O O Lu Si O O O Si Lu O O O O Lu Si O O O Si Lu O O O O Lu Si O O O Si Lu O O O O Lu Si O O O Si Lu O O O O Lu Si O O O Si Lu O O O O Lu Si O O O Si Lu O O Te Te As Te As As Te As Te Te Te Te As Te As As Te As Te Te Te Te As Te As As Te As Te Te Te Te As Te As As Te As Te Te Te Te As Te As As Te As Te Te Te Te As Te As As Te As Te Te Te Te As Te As As Te As Te Te Te Te As Te As As Te As Te Te", "substrate_atoms": 176, "positions_from_the_learned_potential_A": [[-5.94, -5.09, 7.13], [-9.09, -2.78, 6.87], [-7.59, -1.46, 7.53], [-5.23, -3.81, 7.79], [-6.35, -2.83, 8.55], [-4.27, -4.34, 9.04], [-8.28, -1.11, 9.48], [-8.45, -5.38, 10.17], [-6.84, -2.47, 10.64], [-5.7, -0.59, 10.96], [-7.55, -4.46, 11.17], [-5.41, -3.2, 12.25], [-7.98, -1.54, 12.27], [-6.11, -5.2, 12.68], [-4.49, -2.19, 13.13], [-5.41, -1.05, 13.85], [-8.46, -3.06, 14.29], [-6.8, -5.06, 14.73], [-7.73, -3.93, 15.46], [-6.11, -0.91, 15.9], [-4.24, -4.58, 16.32], [-6.8, -2.92, 16.34], [-4.71, -1.67, 17.49], [-7.27, -0.01, 17.51], [-5.4, -3.68, 17.92], [-8.48, -0.66, 18.37], [-8.7, -4.98, 19.1], [-7.75, -1.53, 19.54], [-6.1, -3.53, 19.98], [-7.03, -2.4, 20.7], [-4.7, -4.84, 21.15], [-8.23, -3.05, 21.56], [-6.1, -1.39, 21.58], [-8.67, -0.12, 22.64], [-5.8, -3.99, 22.87], [-4.65, -2.12, 23.19], [-7.05, -4.67, 23.65], [-7.93, -3.5, 24.36], [-7.28, -0.34, 24.74], [-5.18, -1.79, 25.27], [-6.31, -0.81, 25.99], [-8.62, -3.14, 26.3], [-7.14, -1.81, 26.96], [-4.88, -5.01, 26.72], [-6.64, 0.37, 7.13], [-4.39, -2.78, 6.87], [-2.89, -1.46, 7.53], [-5.93, 1.65, 7.79], [-7.05, 2.63, 8.55], [-4.98, 1.12, 9.04], [-3.58, -1.11, 9.48], [-9.16, 0.08, 10.17], [-2.14, -2.47, 10.64], [-1.0, -0.59, 10.96], [-8.25, 1.0, 11.17], [-6.12, 2.26, 12.25], [-3.28, -1.54, 12.27], [-6.81, 0.26, 12.68], [-5.19, 3.27, 13.13], [-6.12, 4.41, 13.85], [-3.76, -3.06, 14.29], [-7.51, 0.4, 14.73], [-3.03, -3.93, 15.46], [-1.41, -0.91, 15.9], [-4.94, 0.88, 16.32], [-7.51, 2.54, 16.34], [-5.41, 3.79, 17.49], [-2.57, -0.01, 17.51], [-6.11, 1.78, 17.92], [-3.78, -0.66, 18.37], [-4.0, -4.98, 19.1], [-3.05, -1.53, 19.54], [-6.8, 1.93, 19.98], [-2.33, -2.4, 20.7], [-5.4, 0.62, 21.15], [-3.53, -3.05, 21.56], [-1.4, -1.39, 21.58], [-3.97, -0.12, 22.66], [-6.51, 1.46, 22.89], [-5.37, 3.33, 23.22], [-7.77, 0.78, 23.66], [-3.24, -3.51, 24.39], [-2.48, -0.27, 24.71], [-5.84, 3.68, 25.32], [-1.57, -0.78, 25.99], [-3.97, -3.14, 26.36], [-2.5, -1.73, 26.89], [-5.65, 0.5, 26.62], [-1.94, 0.37, 7.13], [-5.09, 2.68, 6.87], [-11.59, -6.92, 7.53], [-9.23, -9.27, 7.79], [-10.34, -8.29, 8.55], [-8.27, -9.8, 9.04], [-12.28, -6.57, 9.48], [-4.46, 0.08, 10.17], [-10.83, -7.93, 10.64], [-9.7, -6.05, 10.96], [-3.55, 1.0, 11.17], [-9.41, -8.66, 12.25], [-3.98, 3.92, 12.27], [-2.11, 0.26, 12.68], [-8.48, -7.65, 13.13], [-9.41, -6.51, 13.85], [-4.46, 2.4, 14.29], [-2.81, 0.4, 14.73], [-3.73, 1.53, 15.46], [-10.1, -6.37, 15.9], [-8.23, -10.04, 16.32], [-2.81, 2.54, 16.34], [-8.7, -7.13, 17.49], [-11.27, -5.47, 17.51], [-9.4, -9.14, 17.92], [-12.48, -6.12, 18.37], [-4.71, 0.48, 19.1], [-11.75, -6.99, 19.54], [-2.1, 1.93, 19.98], [-3.03, 3.06, 20.7], [-0.7, 0.62, 21.15], [-4.24, 2.41, 21.56], [-10.09, -6.85, 21.58], [-12.67, -5.59, 22.69], [-1.82, 1.49, 22.84], [-8.67, -7.57, 23.17], [-3.06, 0.81, 23.64], [-3.92, 1.98, 24.38], [-11.25, -5.66, 24.84], [-9.16, -7.17, 25.24], [-10.26, -6.21, 26.04], [-4.58, 2.32, 26.4], [-11.03, -7.24, 26.99], [-0.89, 0.52, 26.67], [-10.64, -5.09, 7.13], [-8.38, -8.24, 6.87], [-6.89, -6.92, 7.53], [-9.93, -3.81, 7.79], [-11.05, -2.83, 8.55], [-8.97, -4.34, 9.04], [-7.58, -6.57, 9.48], [-13.15, -5.38, 10.17], [-6.13, -7.93, 10.64], [-5.0, -6.05, 10.96], [-12.25, -4.46, 11.17], [-10.11, -3.2, 12.25], [-7.27, -7.0, 12.27], [-10.81, -5.2, 12.68], [-9.19, -2.19, 13.13], [-10.11, -1.05, 13.85], [-7.75, -8.52, 14.29], [-11.5, -5.06, 14.73], [-7.03, -9.39, 15.46], [-5.4, -6.37, 15.9], [-8.94, -4.58, 16.32], [-11.5, -2.92, 16.34], [-9.41, -1.67, 17.49], [-6.57, -5.47, 17.51], [-10.1, -3.68, 17.92], [-7.78, -6.12, 18.37], [-8.0, -10.44, 19.1], [-7.05, -6.99, 19.54], [-10.8, -3.53, 19.98], [-6.32, -7.86, 20.7], [-9.4, -4.84, 21.15], [-7.53, -8.51, 21.56], [-5.39, -6.85, 21.58], [-7.95, -5.58, 22.64], [-10.51, -3.99, 22.88], [-9.36, -2.11, 23.19], [-11.76, -4.65, 23.67], [-7.25, -8.92, 24.36], [-6.53, -5.72, 24.78], [-9.89, -1.8, 25.29], [-5.59, -6.27, 26.03], [-7.97, -8.55, 26.29], [-6.46, -7.26, 26.96], [-9.54, -4.96, 26.74], [-5.25, -3.75, 50.73], [-4.18, 0.02, 50.18], [-6.87, -5.35, 49.44], [-8.16, -9.58, 49.57], [-5.85, -1.65, 48.86], [-2.22, -0.74, 48.27], [-5.22, -6.43, 47.64], [-9.18, -7.89, 47.76], [-3.88, -2.39, 46.93], [-2.78, 1.42, 46.4], [-7.03, -8.44, 44.97], [-6.0, -4.59, 44.34], [-8.67, -10.11, 43.73], [-4.73, -0.55, 43.61], [-7.69, -6.33, 43.05], [-6.76, -2.67, 42.44], [-9.72, -8.47, 41.89], [-3.06, -1.63, 41.76], [-5.75, -7.13, 41.15], [-4.7, -3.29, 40.53], [-3.75, 0.42, 39.22], [-8.0, -9.39, 38.58], [-5.39, -1.26, 37.98], [-6.73, -5.34, 37.85], [-1.7, -0.21, 37.3], [-8.77, -7.47, 36.68], [-3.73, -2.35, 36.14], [-5.07, -6.43, 36.01], [-2.47, 1.72, 35.4], [-6.71, -8.09, 34.77], [-5.7, -4.33, 33.39], [-4.55, -0.51, 32.89], [-7.24, -5.89, 31.95], [-8.37, -10.06, 31.91], [-6.27, -2.12, 31.54], [-2.62, -1.29, 30.99], [-5.54, -6.9, 30.14], [-9.5, -8.51, 30.07], [-4.29, -2.93, 29.66], [-3.27, 0.77, 29.05], [-7.95, -1.02, 50.73], [-6.89, 2.75, 50.18], [-9.58, -2.62, 49.44], [-10.86, -6.85, 49.57], [-8.55, 1.08, 48.86], [-4.92, 1.99, 48.27], [-7.92, -3.7, 47.64], [-11.88, -5.16, 47.76], [-6.58, 0.34, 46.93], [-5.48, 4.15, 46.4], [-9.74, -5.71, 44.97], [-8.7, -1.86, 44.34], [-11.37, -7.38, 43.73], [-7.43, 2.18, 43.61], [-10.39, -3.6, 43.05], [-4.06, -5.4, 42.44], [-12.42, -5.74, 41.89], [-5.77, 1.1, 41.76], [-8.45, -4.41, 41.15], [-7.41, -0.56, 40.53], [-6.45, 3.15, 39.22], [-10.7, -6.66, 38.58], [-8.09, 1.47, 37.98], [-9.43, -2.61, 37.85], [-4.4, 2.52, 37.3], [-11.47, -4.74, 36.68], [-6.43, 0.38, 36.14], [-7.77, -3.7, 36.01], [-5.17, 4.45, 35.4], [-9.41, -5.36, 34.77], [-8.37, -1.57, 33.37], [-7.27, 2.25, 32.89], [-9.98, -3.15, 31.95], [-10.97, -7.28, 31.93], [-8.9, 0.55, 31.52], [-5.25, 1.5, 30.94], [-8.26, -4.14, 30.17], [-12.14, -5.74, 30.12], [-6.94, -0.13, 29.66], [-5.9, 3.54, 29.1]], "relaxed_positions_A": [[-5.94, -5.09, 7.13], [-9.09, -2.78, 6.87], [-7.59, -1.46, 7.53], [-5.23, -3.81, 7.79], [-6.35, -2.83, 8.55], [-4.27, -4.34, 9.04], [-8.28, -1.11, 9.48], [-8.45, -5.38, 10.17], [-6.84, -2.47, 10.64], [-5.7, -0.59, 10.96], [-7.55, -4.46, 11.17], [-5.41, -3.2, 12.25], [-7.98, -1.54, 12.27], [-6.11, -5.2, 12.68], [-4.49, -2.19, 13.13], [-5.41, -1.05, 13.85], [-8.46, -3.06, 14.29], [-6.8, -5.06, 14.73], [-7.73, -3.93, 15.46], [-6.11, -0.91, 15.9], [-4.24, -4.58, 16.32], [-6.8, -2.92, 16.34], [-4.71, -1.67, 17.49], [-7.27, -0.01, 17.51], [-5.4, -3.68, 17.92], [-8.48, -0.66, 18.37], [-8.7, -4.98, 19.1], [-7.75, -1.53, 19.54], [-6.1, -3.53, 19.98], [-7.03, -2.4, 20.7], [-4.7, -4.84, 21.15], [-8.23, -3.05, 21.56], [-6.1, -1.39, 21.58], [-8.69, -0.13, 22.62], [-5.81, -3.98, 22.84], [-4.66, -2.12, 23.15], [-7.06, -4.67, 23.61], [-7.95, -3.49, 24.33], [-7.27, -0.33, 24.7], [-5.16, -1.78, 25.22], [-6.29, -0.8, 25.94], [-8.61, -3.13, 26.26], [-7.11, -1.82, 26.9], [-4.9, -4.99, 26.66], [-6.64, 0.37, 7.13], [-4.39, -2.78, 6.87], [-2.89, -1.46, 7.53], [-5.93, 1.65, 7.79], [-7.05, 2.63, 8.55], [-4.98, 1.12, 9.04], [-3.58, -1.11, 9.48], [-9.16, 0.08, 10.17], [-2.14, -2.47, 10.64], [-1.0, -0.59, 10.96], [-8.25, 1.0, 11.17], [-6.12, 2.26, 12.25], [-3.28, -1.54, 12.27], [-6.81, 0.26, 12.68], [-5.19, 3.27, 13.13], [-6.12, 4.41, 13.85], [-3.76, -3.06, 14.29], [-7.51, 0.4, 14.73], [-3.03, -3.93, 15.46], [-1.41, -0.91, 15.9], [-4.94, 0.88, 16.32], [-7.51, 2.54, 16.34], [-5.41, 3.79, 17.49], [-2.57, -0.01, 17.51], [-6.11, 1.78, 17.92], [-3.78, -0.66, 18.37], [-4.0, -4.98, 19.1], [-3.05, -1.53, 19.54], [-6.8, 1.93, 19.98], [-2.33, -2.4, 20.7], [-5.4, 0.62, 21.15], [-3.53, -3.05, 21.56], [-1.4, -1.39, 21.58], [-3.99, -0.12, 22.62], [-6.52, 1.47, 22.85], [-5.38, 3.32, 23.18], [-7.78, 0.78, 23.62], [-3.26, -3.51, 24.35], [-2.45, -0.3, 24.63], [-5.82, 3.66, 25.28], [-1.56, -0.79, 25.92], [-3.97, -3.14, 26.3], [-2.51, -1.73, 26.82], [-5.63, 0.51, 26.58], [-1.94, 0.37, 7.13], [-5.09, 2.68, 6.87], [-11.59, -6.92, 7.53], [-9.23, -9.27, 7.79], [-10.34, -8.29, 8.55], [-8.27, -9.8, 9.04], [-12.28, -6.57, 9.48], [-4.46, 0.08, 10.17], [-10.83, -7.93, 10.64], [-9.7, -6.05, 10.96], [-3.55, 1.0, 11.17], [-9.41, -8.66, 12.25], [-3.98, 3.92, 12.27], [-2.11, 0.26, 12.68], [-8.48, -7.65, 13.13], [-9.41, -6.51, 13.85], [-4.46, 2.4, 14.29], [-2.81, 0.4, 14.73], [-3.73, 1.53, 15.46], [-10.1, -6.37, 15.9], [-8.23, -10.04, 16.32], [-2.81, 2.54, 16.34], [-8.7, -7.13, 17.49], [-11.27, -5.47, 17.51], [-9.4, -9.14, 17.92], [-12.48, -6.12, 18.37], [-4.71, 0.48, 19.1], [-11.75, -6.99, 19.54], [-2.1, 1.93, 19.98], [-3.03, 3.06, 20.7], [-0.7, 0.62, 21.15], [-4.24, 2.41, 21.56], [-10.09, -6.85, 21.58], [-12.69, -5.59, 22.67], [-1.82, 1.5, 22.8], [-8.67, -7.57, 23.13], [-3.06, 0.8, 23.59], [-3.92, 1.96, 24.35], [-11.24, -5.66, 24.8], [-9.14, -7.17, 25.19], [-10.24, -6.21, 25.99], [-4.56, 2.32, 26.35], [-11.02, -7.25, 26.93], [-0.88, 0.51, 26.6], [-10.64, -5.09, 7.13], [-8.38, -8.24, 6.87], [-6.89, -6.92, 7.53], [-9.93, -3.81, 7.79], [-11.05, -2.83, 8.55], [-8.97, -4.34, 9.04], [-7.58, -6.57, 9.48], [-13.15, -5.38, 10.17], [-6.13, -7.93, 10.64], [-5.0, -6.05, 10.96], [-12.25, -4.46, 11.17], [-10.11, -3.2, 12.25], [-7.27, -7.0, 12.27], [-10.81, -5.2, 12.68], [-9.19, -2.19, 13.13], [-10.11, -1.05, 13.85], [-7.75, -8.52, 14.29], [-11.5, -5.06, 14.73], [-7.03, -9.39, 15.46], [-5.4, -6.37, 15.9], [-8.94, -4.58, 16.32], [-11.5, -2.92, 16.34], [-9.41, -1.67, 17.49], [-6.57, -5.47, 17.51], [-10.1, -3.68, 17.92], [-7.78, -6.12, 18.37], [-8.0, -10.44, 19.1], [-7.05, -6.99, 19.54], [-10.8, -3.53, 19.98], [-6.32, -7.86, 20.7], [-9.4, -4.84, 21.15], [-7.53, -8.51, 21.56], [-5.39, -6.85, 21.58], [-7.97, -5.58, 22.62], [-10.52, -3.98, 22.85], [-9.37, -2.12, 23.15], [-11.77, -4.65, 23.64], [-7.26, -8.92, 24.33], [-6.52, -5.73, 24.72], [-9.87, -1.79, 25.25], [-5.59, -6.27, 25.97], [-7.97, -8.55, 26.25], [-6.46, -7.27, 26.9], [-9.52, -4.95, 26.68], [-5.21, -3.73, 50.74], [-4.15, 0.04, 50.19], [-6.84, -5.34, 49.45], [-8.12, -9.57, 49.57], [-5.82, -1.63, 48.87], [-2.18, -0.72, 48.28], [-5.18, -6.41, 47.65], [-9.14, -7.88, 47.77], [-3.84, -2.38, 46.94], [-2.75, 1.44, 46.41], [-7.0, -8.42, 44.98], [-5.96, -4.58, 44.34], [-8.63, -10.1, 43.74], [-4.69, -0.54, 43.61], [-7.65, -6.32, 43.06], [-6.72, -2.66, 42.45], [-9.68, -8.46, 41.9], [-3.03, -1.62, 41.77], [-5.71, -7.12, 41.16], [-4.67, -3.28, 40.54], [-3.71, 0.43, 39.22], [-7.96, -9.38, 38.59], [-5.35, -1.25, 37.99], [-6.69, -5.33, 37.86], [-1.66, -0.2, 37.3], [-8.73, -7.45, 36.69], [-3.69, -2.34, 36.15], [-5.03, -6.41, 36.02], [-2.43, 1.73, 35.41], [-6.67, -8.07, 34.78], [-5.68, -4.34, 33.43], [-4.54, -0.49, 32.86], [-7.21, -5.88, 31.98], [-8.46, -10.14, 31.9], [-6.26, -2.15, 31.56], [-2.65, -1.32, 31.0], [-5.45, -6.84, 30.19], [-9.59, -8.57, 30.06], [-4.31, -2.97, 29.64], [-3.31, 0.71, 28.97], [-7.91, -1.0, 50.74], [-6.85, 2.77, 50.19], [-9.54, -2.61, 49.45], [-10.82, -6.84, 49.57], [-8.52, 1.1, 48.87], [-4.88, 2.01, 48.28], [-7.89, -3.68, 47.65], [-11.85, -5.15, 47.77], [-6.54, 0.35, 46.94], [-5.45, 4.17, 46.41], [-9.7, -5.69, 44.98], [-8.66, -1.85, 44.34], [-11.34, -7.37, 43.74], [-7.39, 2.19, 43.61], [-10.35, -3.59, 43.06], [-4.02, -5.39, 42.45], [-12.38, -5.73, 41.9], [-5.73, 1.11, 41.77], [-8.42, -4.39, 41.16], [-7.37, -0.55, 40.54], [-6.41, 3.16, 39.22], [-10.66, -6.65, 38.59], [-8.05, 1.48, 37.99], [-9.4, -2.6, 37.86], [-4.36, 2.53, 37.3], [-11.43, -4.72, 36.69], [-6.39, 0.39, 36.15], [-7.73, -3.68, 36.02], [-5.13, 4.46, 35.41], [-9.37, -5.34, 34.78], [-8.34, -1.55, 33.39], [-7.23, 2.24, 32.85], [-9.93, -3.12, 31.99], [-11.09, -7.39, 31.93], [-8.89, 0.54, 31.52], [-5.27, 1.47, 30.87], [-8.17, -4.08, 30.21], [-12.24, -5.81, 30.11], [-6.99, -0.21, 29.65], [-5.97, 3.48, 29.04]], "largest_force_eV_per_A": 0.027}, "run_times": ["structure search with the learned potential PET-MAD and D3 (256 atoms): 890 s on 16 vCPUs (AMD EPYC).", "r²SCAN+rVV10 potentials and edges of a bulk crystal in our DFT code (11 atoms): 4 s on 16 vCPUs (AMD EPYC).", "HSE06 band edges of a bulk crystal in our DFT code (11 atoms): 17 s on 16 vCPUs (AMD EPYC).", "r²SCAN+rVV10 potentials and edges of a bulk crystal in our DFT code (10 atoms): 6 s on 16 vCPUs (AMD EPYC).", "HSE06 band edges of a bulk crystal in our DFT code (10 atoms): 19 s on 16 vCPUs (AMD EPYC).", "r²SCAN+rVV10 relaxation of a slab in our DFT code, 2 runs (176 to 256 atoms): 586 to 5,299 s each on 16 vCPUs (AMD EPYC).", "r²SCAN+rVV10 single point of a slab in our DFT code (256 atoms): 1,452 s on 60 vCPUs (AMD EPYC).", "r²SCAN+rVV10 single point of a slab in our DFT code (176 atoms): 406 s on 16 vCPUs (AMD EPYC).", "r²SCAN+rVV10 relaxation of a slab in our DFT code (80 atoms): 134 s on 16 vCPUs (AMD EPYC).", "r²SCAN+rVV10 single point of a slab in our DFT code (80 atoms): 114 s on 16 vCPUs (Intel Xeon)."]}